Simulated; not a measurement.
{"property": "nucleation of a metal on a surface: a small cluster, flat against heaped", "metal": "Mg", "atoms": 2, "substrate": "bare β-Mo₂N(001)", "series": ["Mg clusters on bare β-Mo₂N(001), by the number of atoms", "Clusters of 2 atoms on bare β-Mo₂N(001), by the metal", "Clusters of 2 Mg atoms, by the substrate"], "slab": "The slab was cut from the bulk crystal, with 4 atomic layers. The lowest 2 are held at the bulk's places. Its cell has 96 atoms. In r²SCAN+rVV10 this slab is slightly lower with weak magnetic moments, which may be an artefact of the functional.", "method": "Plane-wave PAW DFT, with a dipole correction, a 3×3 k-mesh and 0.15 eV of Gaussian smearing, from which the energies are extrapolated to none. PBEsol (cutoff 510 eV) chose the structures. r²SCAN+rVV10 (510 eV) and RPBE (510 eV) relaxed those again wherever they give a value, with no wider search. All are on r²SCAN+rVV10's lattice. In the DFT code each final energy had a search for lower electronic states with collinear spins, which doesn't try every magnetic order. There is no spin–orbit, zero-point or thermal term, and no vibrations were calculated. The free atom is in each method's lowest state, which needn't be the real atom's.", "search": "The learned potentials PET-MAD-S v1.6.0 and PET-OMat-S v1.0.0 (with D3) and a third one relaxed 350 random, grown and altered starts, and any that split or came within 4.3 Å of its periodic image was dropped. PBEsol at 450 eV on a 2×2 k-mesh shifted off Γ began to relax 12 of their low structures, and went on with 2, of which 1 had the full settings. A potential also chose some of the relaxations' steps, but every structure here ends on DFT's own forces (at most 0.06 eV/Å, or 0.08 in the other relaxed methods).", "definitions": "A cluster is heaped if an atom sits on top of others, or stands over 1.2 Å above one and clearly further from the slab, so an upright one counts. Any other is called flat, and can be tilted, puckered or even three-dimensional. Either may be a saddle. One under which a bond of the slab has parted counts apart, as reacted. Reactions, alloying and defects weren't searched for. But for their difference, the energies are of the lower of flat and heaped, and a positive binding is a gain.", "known_errors": "This method missed our own marks against measurements. In r²SCAN+rVV10, dimers' binding on metals had a median error of 47% (0.09 eV; always guessing the measured median gives 34%), too strong in 6 of 14, with the right sign in 10 of 11 changes over 0.1 eV. Lone atoms' binding, nearly all on metals, had a median error of 26% (0.53 eV; always guessing the measured median gives 15%), too strong in 21 of 26, with the right sign in 48 of 62 changes over 0.1 eV. Whether the flat cluster of six is the lower gave the observed wetting in 50 of 59 pairs, and wrongly said 'wets' in 9 and 'does not wet' in 0, while guessing that metals alone are wetted gets 50. No nitride, silica or passivated face was among these. A search of twice the effort from another seed, on 25 random pairs of this sort, ended over 0.1 eV lower for 8 of 129 structures and as much higher for 1 (by at most 1.2 eV, or 11% of that one's binding against free atoms). It found 6 forms that the first hadn't, and missed 3. With a denser mesh (and a metal one layer thicker) or a wider sheet, the binding per atom of 12 clusters of four against free atoms moved by at most 0.09 eV (2%). Heaped less flat moved by at most 0.11 eV (10% of its mean size), but for one case whose new search missed the lowest heap, by 2.0 eV.", "doubts": ["Some of these results are doubtful; see the notes after them."], "energies_eV": {"binding per atom, against lone adatoms": {"PBEsol": 0.12, "r²SCAN+rVV10": 0.18, "RPBE": 0.15}, "binding of the last atom, against a lone adatom": {"PBEsol": 0.24, "r²SCAN+rVV10": 0.36, "RPBE": 0.31}, "energy per atom over the bulk metal": {"PBEsol": -0.25, "r²SCAN+rVV10": -0.22, "RPBE": 0.03}, "binding per atom, against free atoms": {"PBEsol": 1.96, "r²SCAN+rVV10": 2.04, "RPBE": 1.31}}, "agreement_on_the_sign": {"binding per atom, against lone adatoms": "all 3 methods agree"}, "forms_not_found": {"heaped": "Of the heaped structures that PBEsol followed, 3 became flat and 1 fell apart."}, "structures_in_PBEsol": {"surface_cell_ang": [[12.01, 0.0], [0.0, 12.01]], "flat": {"shape": "a line", "raised_atoms": 0, "distances_between_neighbours_ang": [3.09], "each_atom's_nearest_in_the_slab_ang": ["Mo 2.86, Mo 2.88, Mo 2.90, Mo 2.90", "N 2.10"], "heights_over_the_clean_slab's_highest_atom_but_H_ang": [1.65, 1.84], "largest_move_of_a_slab_atom_but_H_ang": 0.26, "bader_charge_e": 1.86, "atoms'_Hirshfeld_moments_muB": [0.0, 0.0], "moment_of_the_cell_muB": 0.0, "work_function_eV": 3.73, "binding_within_the_cluster_lifted_off_and_frozen_eV": 0.13, "binding_of_that_frozen_cluster_to_the_slab_eV": 3.8, "distance_to_its_periodic_image_ang": 8.9, "atoms_from_its_middle_ang": ["Mg -0.03 1.54 -0.10", "Mg 0.03 -1.54 0.10"], "nearest_slab_atoms_ang": ["N -0.02 -1.45 -2.00", "Mo 1.55 0.10 -2.00", "Mo -1.53 3.08 -2.01", "Mo -1.54 0.07 -2.08", "Mo 1.45 3.07 -2.07", "Mo 1.47 -2.95 -2.10", "Mo -1.59 -2.99 -2.01"]}}, "lone_adatom": {"binding_against_the_free_atom_eV": {"PBEsol": 1.84, "r²SCAN+rVV10": 1.86, "RPBE": 1.15}, "in_PBEsol": {"each_atom's_nearest_in_the_slab_ang": ["Mo 2.87, Mo 2.87, Mo 2.88, Mo 2.89"], "heights_over_the_clean_slab's_highest_atom_but_H_ang": [1.63], "largest_move_of_a_slab_atom_but_H_ang": 0.07, "bader_charge_e": 0.91, "atoms'_Hirshfeld_moments_muB": [0.0], "moment_of_the_cell_muB": 0.0, "work_function_eV": 3.79}}, "free_atom's_unpaired_electrons": {"PBEsol": 0.0, "r²SCAN+rVV10": 0.0, "RPBE": 0.0}, "bulk_metal_cohesive_energy_eV": {"PBEsol": 1.72, "r²SCAN+rVV10": 1.82, "RPBE": 1.33}, "clean_slab_in_PBEsol": {"work_function_eV": 3.91}, "notes_on_the_results": {"doubts": ["The clean slab is magnetic in r²SCAN+rVV10, which may be an artefact, and the energies there include whatever of that magnetism the metal quenches."]}, "run_times": ["relaxations with a learned potential, and not DFT, 5 runs (97 to 98 atoms): 1 to 10 s each on one shared H100.", "search for a cluster's structures on the learned potential PET-MAD-S v1.6.0, 2 runs (97 to 98 atoms): 198 to 342 s each on 8 vCPUs (AMD EPYC).", "search for a cluster's structures on the learned potential PET-OMat-S v1.0.0, 2 runs (97 to 98 atoms): 117 to 324 s each on 8 vCPUs (AMD EPYC).", "PBEsol points of a first look at a cluster, in the DFT code, 5 runs (97 to 98 atoms): 10 to 20 s each on one H100.", "PBEsol points of a first look at a cluster (first steps chosen on PET-MAD-S v1.6.0, corrected to them), in the DFT code, 3 runs (97 to 98 atoms): 20 to 28 s each on one H100.", "PBEsol points of a first look at a cluster (first steps chosen on PET-OMat-S v1.0.0, corrected to them), in the DFT code, 11 runs (97 to 98 atoms): 16 to 30 s each on one H100.", "PBEsol points that relax a cluster (first steps chosen on PET-OMat-S v1.0.0, corrected to them), in the DFT code, 2 runs (97 to 98 atoms): 22 to 31 s each on one H100.", "PBEsol points that relax a cluster, with the search for lower states (first steps chosen on PET-OMat-S v1.0.0, corrected to them), in the DFT code, 2 runs (97 to 98 atoms): 42 to 50 s each on one H100.", "r²SCAN+rVV10 points that relax a cluster, with the search for lower states (first steps chosen on PET-OMat-S v1.0.0, corrected to them), in the DFT code, 2 runs (97 to 98 atoms): 63 to 81 s each on one H100.", "RPBE points that relax a cluster, with the search for lower states (first steps chosen on PET-OMat-S v1.0.0, corrected to them), in the DFT code, 2 runs (97 to 98 atoms): 45 to 58 s each on one H100.", "PBEsol single points of a cluster lifted off its slab, with the search for lower states, in the DFT code (2 atoms): 8 s on one H100.", "r²SCAN+rVV10 relaxation of a clean slab (96 atoms): 4,029 s on 16 vCPUs (AMD EPYC).", "PBEsol relaxation of a clean slab, 2 runs (96 atoms): 168 to 531 s each on 16 vCPUs (AMD EPYC).", "test of whether clusters break a slab's bonds, on the learned potential PET-MAD-S v1.6.0 (100 atoms): 145 s on 4 vCPUs (AMD EPYC).", "test of whether clusters break a slab's bonds, on the learned potential PET-OMat-S v1.0.0 (100 atoms): 98 s on 4 vCPUs (AMD EPYC).", "drawing of a cluster's random starts, 14 runs (97 to 102 atoms): 3 to 4 s each on 4 vCPUs (AMD EPYC).", "RPBE relaxation of a clean slab, 2 runs (96 atoms): 236 to 641 s each on 16 vCPUs (AMD EPYC).", "PBEsol single point of a clean slab, with the search for lower states, in the DFT code (96 atoms): 425 s on 16 vCPUs (AMD EPYC).", "PBEsol states of a free atom in the DFT code (1 atoms): 8 s on 8 vCPUs (AMD EPYC).", "PBEsol relaxation of a bulk metal in the DFT code (2 atoms): 9 s on 8 vCPUs (AMD EPYC).", "r²SCAN+rVV10 single point of a clean slab, with the search for lower states, in the DFT code (96 atoms): 1,066 s on 16 vCPUs (AMD EPYC).", "r²SCAN+rVV10 states of a free atom in the DFT code (1 atoms): 47 s on 8 vCPUs (AMD EPYC).", "r²SCAN+rVV10 relaxation of a bulk metal in the DFT code (2 atoms): 13 s on 8 vCPUs (AMD EPYC).", "RPBE single point of a clean slab, with the search for lower states, in the DFT code (96 atoms): 553 s on 16 vCPUs (AMD EPYC).", "RPBE states of a free atom in the DFT code (1 atoms): 10 s on 8 vCPUs (AMD EPYC).", "RPBE relaxation of a bulk metal in the DFT code (2 atoms): 11 s on 8 vCPUs (AMD EPYC)."]}